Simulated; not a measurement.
{"series": "Pairs of a vacancy of Zn with a defect on a site of Zn in wurtzite ZnO, at the charge 0", "what_changes": "the partner", "about": "These values are gathered from the members' own records, and the series may have further members that aren't given here. A pair of members is compared in the methods that have both. The methods disagree on it if two put it in opposite orders, each by more than any stated margin, and it's otherwise too close to tell if one is within that margin. Signs are counted likewise. A percentage is null where the mean size is within the margin. Agreement between methods doesn't show that they're right.", "quantities": [{"quantity": "the relaxation volume, in Å³", "methods_and_checks": ["Plane-wave PAW DFT, from supercells' stresses, with each method on its own lattice. Against measurements, and as a share of their mean size, HSE06 missed the volumes of 12 dopants in Si, Ge, GaAs and diamond by 20% on average, the pressure shifts of 16 levels in Si, Ge, GaAs and InP by 19%, and the traceless dipoles of 6 defects in Si and diamond by 26%, with every clear sign right. Most of those levels' shifts are largely the band's own. No other host was checked, and so no oxide or nitride."], "members": [{"member": "Ag on a site of Zn", "HSE06": 4.5, "DD-r²SCAN": 2.8, "HSEsol": 2.8}, {"member": "Al on a site of Zn", "HSE06": -0.9, "DD-r²SCAN": -1.0, "HSEsol": -1.3}, {"member": "Cu on a site of Zn", "HSE06": 2.4, "DD-r²SCAN": 1.9, "r²SCAN": -1.8}, {"member": "Ga on a site of Zn", "HSE06": 1.7, "DD-r²SCAN": 1.3, "HSEsol": 0.9}, {"member": "In on a site of Zn", "HSE06": 7.8, "DD-r²SCAN": 6.4, "HSEsol": 6.2}, {"member": "Si on a site of Zn", "HSE06": -2.3, "DD-r²SCAN": -3.0, "r²SCAN": -3.5, "HSEsol": -2.7}, {"member": "Sn on a site of Zn", "note": "The stress and the energies under pressure disagree on this volume.", "HSE06": 7.8}], "agreement": {"margin": 0.7, "all methods": {"on_each_member's_sign": {"agree": 5, "disagree": 1}, "on_each_pair's_order": {"agree": 14, "disagree": 0, "too_close_to_tell": 1}}, "DD-r²SCAN against HSE06": {"on_each_member's_sign": {"agree": 6, "disagree": 0}, "on_each_pair's_order": {"agree": 14, "disagree": 0, "too_close_to_tell": 1}, "mean_difference": -0.8, "mean_absolute_difference_as_percent_of_the_mean_size": 24.5, "mean_absolute_difference_in_changes_between_members_as_percent_of_their_mean_size": 16.6}, "HSEsol against HSE06": {"on_each_member's_sign": {"agree": 5, "disagree": 0}, "on_each_pair's_order": {"agree": 10, "disagree": 0}, "mean_difference": -0.98, "mean_absolute_difference_as_percent_of_the_mean_size": 28.5, "mean_absolute_difference_in_changes_between_members_as_percent_of_their_mean_size": 14.8}, "r²SCAN against HSE06": {"on_each_member's_sign": {"agree": 1, "disagree": 1}, "on_each_pair's_order": {"agree": 1, "disagree": 0}, "mean_difference": -2.7, "mean_absolute_difference_as_percent_of_the_mean_size": 114.9, "mean_absolute_difference_in_changes_between_members_as_percent_of_their_mean_size": 63.8}}}]}